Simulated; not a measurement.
{"material": "P6₃/mmc PtSn(10-11) on C2/c LaNbO₄(22-1)", "family": "metals on semiconductors and insulators", "design": {"substrate": "LaNbO4", "film": "PtSn", "fit": 1}, "method": "One abrupt interface between two stoichiometric slabs in vacuum, at 0 K, with the film strained to the substrate. Indices are on the axes of each space group's standard setting. Each crystal was relaxed beforehand in r²SCAN+rVV10 in VASP. The learned potential PET-MAD ranked its faces and endings, and with D3 chose the arrangement, and but for magnetic metals and some other magnets set the film's thinning and inner displacements and each slab's far face, which DFT holds as they are. r²SCAN+rVV10 in our DFT code (PAW, 480 eV, dipole correction) relaxed up to 6 Å on each side of the interface, and the same atoms of each slab alone, for up to three pairs of endings. The values are those of the pair with the highest work of separation less the cost of its two cuts, which is the potential's less what the bare slabs gain in DFT. Band edges are those of the unstrained bulk crystals in HSE06, plus any spin–orbit shift from r²SCAN in VASP, lined up by the atoms' potentials in each slab's middle, and followed to the interface along any field there.", "check_against_measurements": {"summary": "The barriers were compared with published measurements on 249 pairs, whatever face was measured and with a pair's two barriers related by its measured gap, and were 0.45 eV off for electrons and 0.53 for holes (root mean square), with the largest misses on wide gaps. Their differences between two substrates under one metal beat predicting none, though for electrons only narrowly without the gaps of over 5 eV, but those between two metals on one substrate didn't: they were 0.44 eV off against 0.38, though 70% of those measured at 0.2 eV or more had the right sign. The works were compared with those of 62 pairs, mostly from liquid drops on ceramics or glass and then raised by 28% (the median by which the solid metals' calculated surface energies exceed their liquids' measured surface tensions), and were 0.76 J/m² too high on average, most of all on nitrides, SiC and diamond, and their differences were worse than predicting none (1.04 against 0.54 J/m²). The dipole is unchecked. Where two metals' barriers were calculated to differ by 0.65 eV or more, the measured difference was typically a third of that, so a ranking of metals is the calculation's, and may not hold in real contacts. The 25 electron barriers that were calculated at 0.6 eV or less, with 1.5 eV or more for holes, were 0.5 eV too low on average. About a fifth of the library was added after this comparison: most of its magnets, ordered alloys and semimetals, every crystal of over 24 atoms, and those with Pr, Nd or a noble gas. Eleven electron barriers with those metals, seven of them Cr's, were then 0.77 eV off, or 0.43 without Cr on BN, which was 2.2 eV too low. Three more were stopped unfinished.", "properties": {"electron barrier": {"bar": "missed, with an error in a change of substrate of 0.63 eV, against a bar of 0.40 and 1.31 for predicting no change", "least_change_taken_as_resolved": "0.65 eV"}, "hole barrier": {"bar": "missed, with an error in a change of substrate of 0.80 eV, against a bar of 0.40 and 1.71 for predicting no change", "least_change_taken_as_resolved": "0.8 eV"}}, "failed": {"a barrier's change between two metals on one substrate": "an error of 0.44 eV, against a bar of 0.40 and 0.38 for predicting no change", "work of separation": "an error in a change of 1.04 J/m², against a bar of 0.45 and 0.54 for predicting no change"}}, "known_limit": "Against measurements of liquid metals on crystals with a gap, this method's works of separation did worse than predicting no change. They are those of ideal, clean faces, and can be many times the measured ones, above all on diamond, SiC and nitrides. Our DFT code often warns that a k-mesh, which is shifted off Γ, lacks the crystal's symmetry. For 107 bulk crystals with that warning, the HSE06 gaps were within 0.1 eV of VASP's. Its effect on the slabs is untested.", "warnings": ["Nothing tests how far the two crystals would react in time, or whether this interface could be grown. Other faces, endings or oxygen contents can give very different values."], "caution": "Some of these results are doubtful; see the notes after them.", "substrate": {"formula": "LaNbO4", "space_group": "C2/c", "lattice_lengths_A": [7.321, 11.467, 5.193], "face": "(22-1)", "cells_in_the_ending": 1, "outer_planes_before_relaxing": "O, O₃ at 1.1 Å, La₂Nb₂ at 1.7 Å, O₃ at 2.3 Å (the cut goes through a plane of O₂, and leaves it partly filled, with O)", "on_the_relaxed_bare_face": "each element's outermost atom lies at a depth of 0.0 Å for O, 1.6 Å for Nb and 1.7 Å for La", "hse06_gap_eV": 5.26, "r2scan_rvv10_gap_without_spin_orbit_coupling_eV": 4.21, "spin_orbit_coupling_included": true, "bare_ionisation_energy_eV": 7.67, "bare_electron_affinity_eV": 2.41}, "film": {"formula": "PtSn", "space_group": "P6_3/mmc", "lattice_lengths_A": [4.128, 4.128, 5.466], "face": "(10-11)", "cells_in_the_ending": 1, "outer_planes_before_relaxing": "Pt, PtSn at 1.4 Å, Sn at 1.7 Å, Pt at 3.0 Å", "on_the_relaxed_bare_face": "each element's outermost atom lies at a depth of 0.0 Å for Pt and 0.9 Å for Sn", "note": "The lattice lengths are the unstrained crystal's, and the bare levels the strained film's.", "bare_work_function_eV": 4.86}, "fit": "4 cells of PtSn(10-11) on 2 of LaNbO₄(22-1), with [2-1-1-3] along [1-10], in 107.1 Å² and 208 atoms; the film is strained by +3.9% and −4.3% in the plane and +0.7% along its normal", "values": {"electron_barrier_eV": 1.69, "hole_barrier_eV": 3.57, "work_of_separation_J_per_m2": 0.95, "shortest_distance_across_A": 2.18, "interface_dipole_eV": 0.75}, "standard_errors": {}, "definitions": {"electron_barrier_eV": "The substrate's conduction edge less the Fermi level.", "hole_barrier_eV": "The Fermi level less the substrate's valence edge.", "work_of_separation_J_per_m2": "The energy to part the interface into two relaxed slabs, with the film still strained.", "shortest_distance_across_A": "The shortest distance between an atom of the substrate and one of the film.", "interface_dipole_eV": "How far joining raises the film's levels against the substrate's, from where a common vacuum level puts them."}, "search": ["the learned potential PET-MAD, with D3's dispersion, relaxed 32 placings of 2 pairs of endings, and has a work of separation of 0.96 J/m² for this one", "LaNbO₄ ends, before relaxing and in one cell of its face, in O, O₃ at 1.1 Å, La₂Nb₂ at 1.7 Å, O₃ at 2.3 Å (the cut goes through a plane of O₂, and leaves it partly filled, with O)", "PtSn ends, before relaxing and in one cell of its face, in Pt, PtSn at 1.4 Å, Sn at 1.7 Å, Pt at 3.0 Å"], "other_endings": ["in the same DFT with PtSn ending in PtSn, Sn at 0.5 Å, Pt at 1.7 Å, PtSn at 3.1 Å, which ranks 0.15 J/m² behind: electron barrier 1.46 eV, hole barrier 3.80 eV, dipole +0.68 eV and work of separation 0.81 J/m², with a bare work function of 4.56 eV for PtSn and Sn–O nearest across (its joined cell's furthest atom, of Sn, moved 0.59 Å)"], "bonding": "shortest distance across 2.18 Å (Pt–O, the film's atom first); contacts within 1.17 times their covalent radii and 0.7 Å of both atoms' shortest: Pt–O 3.7 per nm² at 2.18–2.25 Å, Sn–O 0.9 per nm² at 2.21 Å, Pt–La 2.8 per nm² at 2.90–3.87 Å, Sn–La 1.9 per nm² at 3.78–3.97 Å", "structure": {"cell_A": [[6.802, 0.0, 0.0], [-0.575, 15.748, 0.0], [0.0, 0.0, 43.2]], "symbols": "O O O O Nb La La Nb O O O O O O O O Nb La La Nb O O O O O O O O Nb La La Nb O O O O O O O O Nb La La Nb O O O O O O O O Nb La La Nb O O O O O O O O Nb La La Nb O O O O O O O O Nb La La Nb O O O O O O O O Nb La La Nb O O O O O O O O Nb La La Nb O O O O O O O O Nb La La Nb O O O O O O O O Nb La La Nb O O O O O O O O Nb La La Nb O O O O Sn Pt Sn Pt Sn Pt Sn Pt Sn Pt Sn Pt Sn Pt Sn Pt Sn Pt Sn Pt Sn Pt Sn Pt Sn Pt Sn Pt Sn Pt Sn Pt Sn Pt Sn Pt Sn Pt Sn Pt Sn Pt Sn Pt Sn Pt Sn Pt Sn Pt Sn Pt Sn Pt Sn Pt Sn Pt Sn Pt Sn Pt Sn Pt", "substrate_atoms": 144, "positions_from_the_learned_potential_A": [[1.59, 15.65, 6.61], [0.3, 2.49, 7.53], [4.85, 0.4, 7.7], [4.54, 3.75, 7.85], [5.47, 2.11, 8.22], [2.17, 3.86, 8.31], [5.45, 6.08, 8.34], [1.95, 15.74, 8.31], [3.09, 6.15, 8.71], [2.92, 1.81, 8.98], [0.5, 7.46, 9.01], [0.18, 4.46, 9.61], [5.69, 1.82, 10.05], [5.03, 6.43, 10.59], [2.73, 4.32, 10.64], [2.5, 7.76, 10.97], [3.3, 6.07, 11.22], [0.31, 0.21, 11.3], [3.7, 2.14, 11.4], [0.37, 4.14, 11.44], [1.19, 2.46, 11.82], [0.95, 5.86, 12.02], [5.45, 3.86, 12.04], [5.13, 0.62, 12.73], [3.54, 5.84, 13.03], [3.21, 2.64, 13.72], [0.92, 0.58, 13.74], [0.65, 4.03, 13.96], [1.48, 2.33, 14.29], [4.97, 4.3, 14.39], [1.59, 6.27, 14.45], [5.37, 0.37, 14.56], [5.9, 6.55, 14.88], [5.92, 2.12, 15.11], [3.63, 0.06, 15.12], [3.02, 4.73, 15.81], [1.71, 2.08, 16.11], [1.1, 6.76, 16.8], [5.61, 4.69, 16.82], [5.63, 0.27, 17.04], [6.17, 6.44, 17.37], [3.14, 0.54, 17.47], [6.56, 2.51, 17.53], [3.25, 4.49, 17.64], [4.07, 2.79, 17.96], [3.81, 6.24, 18.19], [1.52, 4.17, 18.2], [1.19, 0.97, 18.89], [6.4, 6.2, 19.19], [6.07, 2.97, 19.89], [3.82, 0.94, 19.88], [3.54, 4.38, 20.1], [4.34, 2.66, 20.48], [1.03, 4.65, 20.5], [4.45, 6.63, 20.61], [1.37, 0.75, 20.73], [1.95, 6.93, 21.1], [2.0, 2.49, 21.2], [6.44, 0.42, 21.32], [5.85, 5.04, 21.86], [4.54, 2.36, 22.31], [3.94, 7.14, 22.96], [1.75, 5.0, 22.85], [1.57, 0.66, 23.07], [2.17, 6.78, 23.46], [6.0, 0.83, 23.72], [2.55, 2.92, 23.63], [6.09, 4.77, 23.68], [0.12, 3.09, 23.95], [0.01, 6.46, 24.14], [4.37, 4.43, 24.26], [2.58, 6.52, 25.28], [1.87, 7.77, 6.61], [0.01, 10.36, 7.53], [4.56, 8.27, 7.7], [4.25, 11.63, 7.85], [5.18, 9.98, 8.22], [1.88, 11.73, 8.31], [5.16, 13.95, 8.34], [2.24, 7.87, 8.31], [2.81, 14.02, 8.71], [2.63, 9.69, 8.98], [0.21, 15.34, 9.01], [-0.11, 12.33, 9.61], [5.41, 9.7, 10.05], [4.75, 14.31, 10.59], [2.45, 12.19, 10.64], [2.22, 15.64, 10.97], [3.01, 13.95, 11.22], [0.02, 8.08, 11.3], [3.41, 10.01, 11.4], [0.08, 12.02, 11.44], [0.91, 10.33, 11.82], [0.66, 13.74, 12.02], [5.16, 11.74, 12.04], [4.85, 8.49, 12.73], [3.25, 13.72, 13.03], [2.92, 10.52, 13.72], [0.64, 8.45, 13.74], [0.37, 11.9, 13.96], [1.19, 10.2, 14.29], [4.68, 12.18, 14.39], [1.3, 14.15, 14.45], [5.08, 8.25, 14.56], [5.61, 14.42, 14.88], [5.63, 10.0, 15.11], [3.34, 7.93, 15.12], [2.73, 12.61, 15.81], [1.42, 9.96, 16.11], [0.81, 14.63, 16.8], [5.32, 12.57, 16.82], [5.34, 8.14, 17.04], [5.88, 14.31, 17.37], [2.85, 8.41, 17.47], [6.28, 10.39, 17.53], [2.96, 12.36, 17.64], [3.79, 10.66, 17.96], [3.52, 14.11, 18.19], [1.23, 12.04, 18.2], [0.91, 8.85, 18.89], [6.11, 14.07, 19.19], [5.76, 10.84, 19.93], [3.47, 8.82, 19.93], [3.24, 12.24, 20.13], [4.04, 10.55, 20.53], [0.74, 12.53, 20.55], [4.16, 14.51, 20.59], [1.15, 8.64, 20.72], [1.64, 14.8, 21.02], [1.71, 10.37, 21.3], [6.24, 8.27, 21.31], [5.6, 12.99, 21.94], [4.21, 10.26, 22.36], [3.67, 15.14, 22.9], [1.57, 12.92, 22.9], [1.45, 8.54, 23.28], [1.92, 14.75, 23.42], [5.79, 8.63, 23.67], [2.3, 10.85, 23.77], [5.79, 12.58, 23.75], [-0.1, 10.92, 23.81], [-0.38, 14.36, 24.3], [4.13, 12.32, 24.4], [2.22, 14.9, 25.2], [6.46, 6.76, 36.59], [0.54, 4.2, 36.29], [2.77, 5.6, 36.2], [5.07, 4.99, 34.96], [0.58, 4.36, 33.62], [2.98, 5.73, 33.4], [5.36, 7.11, 33.22], [0.84, 6.5, 31.93], [3.12, 5.82, 30.66], [5.48, 7.22, 30.45], [6.36, 4.68, 30.22], [1.83, 4.03, 28.9], [5.57, 7.33, 27.72], [6.47, 4.77, 27.45], [1.96, 6.28, 27.37], [4.36, 5.65, 26.15], [1.21, 10.7, 36.59], [2.09, 8.13, 36.29], [4.33, 9.54, 36.2], [-0.18, 8.93, 34.96], [2.13, 8.3, 33.62], [4.54, 9.67, 33.4], [0.12, 11.05, 33.22], [2.4, 10.44, 31.93], [4.68, 9.8, 30.65], [0.24, 11.21, 30.43], [1.03, 8.65, 30.3], [3.31, 8.02, 29.03], [0.34, 11.36, 27.64], [1.11, 8.79, 27.58], [3.41, 10.13, 27.26], [5.67, 9.53, 26.3], [2.77, 14.64, 36.59], [3.65, 12.07, 36.29], [5.89, 13.47, 36.2], [1.38, 12.87, 34.96], [3.69, 12.23, 33.62], [6.09, 13.61, 33.4], [1.67, 14.99, 33.22], [3.95, 14.37, 31.93], [6.24, 13.77, 30.62], [1.84, 15.16, 30.51], [2.62, 12.58, 30.28], [4.86, 11.93, 28.97], [2.18, 15.27, 27.79], [2.68, 12.68, 27.56], [5.18, 14.02, 27.31], [0.63, 13.43, 26.03], [4.9, 2.82, 36.59], [5.78, 0.26, 36.29], [1.22, 1.66, 36.2], [3.51, 1.06, 34.96], [5.82, 0.42, 33.62], [1.42, 1.8, 33.4], [3.8, 3.18, 33.22], [6.09, 2.56, 31.93], [1.57, 1.95, 30.62], [3.97, 3.29, 30.4], [4.87, 0.76, 30.17], [0.37, 0.12, 28.9], [4.17, 3.38, 27.65], [5.13, 0.85, 27.3], [0.6, 2.27, 27.08], [2.91, 1.64, 26.12]], "relaxed_positions_A": [[1.59, 15.65, 6.61], [0.3, 2.49, 7.53], [4.85, 0.4, 7.7], [4.54, 3.75, 7.85], [5.47, 2.11, 8.22], [2.17, 3.86, 8.31], [5.45, 6.08, 8.34], [1.95, 15.74, 8.31], [3.09, 6.15, 8.71], [2.92, 1.81, 8.98], [0.5, 7.46, 9.01], [0.18, 4.46, 9.61], [5.69, 1.82, 10.05], [5.03, 6.43, 10.59], [2.73, 4.32, 10.64], [2.5, 7.76, 10.97], [3.3, 6.07, 11.22], [0.31, 0.21, 11.3], [3.7, 2.14, 11.4], [0.37, 4.14, 11.44], [1.19, 2.46, 11.82], [0.95, 5.86, 12.02], [5.45, 3.86, 12.04], [5.13, 0.62, 12.73], [3.54, 5.84, 13.03], [3.21, 2.64, 13.72], [0.92, 0.58, 13.74], [0.65, 4.03, 13.96], [1.48, 2.33, 14.29], [4.97, 4.3, 14.39], [1.59, 6.27, 14.45], [5.37, 0.37, 14.56], [5.9, 6.55, 14.88], [5.92, 2.12, 15.11], [3.63, 0.06, 15.12], [3.02, 4.73, 15.81], [1.71, 2.08, 16.11], [1.1, 6.76, 16.8], [5.61, 4.69, 16.82], [5.63, 0.27, 17.04], [6.17, 6.44, 17.37], [3.14, 0.54, 17.47], [6.56, 2.51, 17.53], [3.25, 4.49, 17.64], [4.07, 2.79, 17.96], [3.81, 6.24, 18.19], [1.52, 4.17, 18.2], [1.19, 0.97, 18.89], [6.4, 6.2, 19.19], [6.09, 2.95, 19.9], [3.81, 0.94, 19.9], [3.54, 4.37, 20.12], [4.36, 2.67, 20.5], [1.04, 4.64, 20.51], [4.44, 6.63, 20.62], [1.41, 0.74, 20.72], [1.94, 6.93, 21.11], [2.01, 2.48, 21.25], [6.48, 0.42, 21.33], [5.84, 5.02, 21.84], [4.56, 2.37, 22.33], [3.93, 7.15, 23.0], [1.74, 4.98, 22.88], [1.64, 0.63, 23.13], [2.16, 6.77, 23.5], [6.09, 0.81, 23.71], [2.57, 2.92, 23.67], [6.1, 4.76, 23.65], [0.13, 3.08, 23.96], [-0.01, 6.45, 24.14], [4.4, 4.45, 24.28], [2.52, 6.5, 25.31], [1.87, 7.77, 6.61], [0.01, 10.36, 7.53], [4.56, 8.27, 7.7], [4.25, 11.63, 7.85], [5.18, 9.98, 8.22], [1.88, 11.73, 8.31], [5.16, 13.95, 8.34], [2.24, 7.87, 8.31], [2.81, 14.02, 8.71], [2.63, 9.69, 8.98], [0.21, 15.34, 9.01], [-0.11, 12.33, 9.61], [5.41, 9.7, 10.05], [4.75, 14.31, 10.59], [2.45, 12.19, 10.64], [2.22, 15.64, 10.97], [3.01, 13.95, 11.22], [0.02, 8.08, 11.3], [3.41, 10.01, 11.4], [0.08, 12.02, 11.44], [0.91, 10.33, 11.82], [0.66, 13.74, 12.02], [5.16, 11.74, 12.04], [4.85, 8.49, 12.73], [3.25, 13.72, 13.03], [2.92, 10.52, 13.72], [0.64, 8.45, 13.74], [0.37, 11.9, 13.96], [1.19, 10.2, 14.29], [4.68, 12.18, 14.39], [1.3, 14.15, 14.45], [5.08, 8.25, 14.56], [5.61, 14.42, 14.88], [5.63, 10.0, 15.11], [3.34, 7.93, 15.12], [2.73, 12.61, 15.81], [1.42, 9.96, 16.11], [0.81, 14.63, 16.8], [5.32, 12.57, 16.82], [5.34, 8.14, 17.04], [5.88, 14.31, 17.37], [2.85, 8.41, 17.47], [6.28, 10.39, 17.53], [2.96, 12.36, 17.64], [3.79, 10.66, 17.96], [3.52, 14.11, 18.19], [1.23, 12.04, 18.2], [0.91, 8.85, 18.89], [6.11, 14.07, 19.19], [5.79, 10.83, 19.93], [3.48, 8.82, 19.94], [3.25, 12.24, 20.14], [4.06, 10.55, 20.53], [0.75, 12.52, 20.55], [4.17, 14.51, 20.6], [1.15, 8.63, 20.72], [1.67, 14.79, 21.02], [1.7, 10.36, 21.31], [6.22, 8.28, 21.32], [5.58, 12.97, 21.92], [4.24, 10.28, 22.36], [3.72, 15.12, 22.93], [1.53, 12.89, 22.91], [1.44, 8.54, 23.3], [1.98, 14.7, 23.44], [5.8, 8.64, 23.68], [2.29, 10.83, 23.77], [5.76, 12.58, 23.74], [-0.12, 10.93, 23.91], [-0.41, 14.32, 24.36], [4.11, 12.33, 24.4], [2.24, 14.68, 25.21], [6.42, 6.76, 36.68], [0.5, 4.2, 36.38], [2.74, 5.6, 36.29], [5.03, 5.0, 35.05], [0.54, 4.36, 33.71], [2.94, 5.74, 33.49], [5.33, 7.12, 33.3], [0.8, 6.5, 32.02], [3.08, 5.82, 30.73], [5.47, 7.2, 30.51], [6.34, 4.66, 30.31], [1.81, 4.03, 28.98], [5.52, 7.3, 27.77], [6.46, 4.79, 27.55], [1.97, 6.27, 27.44], [4.3, 5.61, 26.21], [1.18, 10.7, 36.68], [2.06, 8.14, 36.38], [4.3, 9.54, 36.29], [-0.21, 8.93, 35.05], [2.1, 8.3, 33.71], [4.5, 9.67, 33.49], [0.08, 11.05, 33.3], [2.36, 10.44, 32.02], [4.65, 9.78, 30.74], [0.2, 11.2, 30.52], [0.99, 8.65, 30.36], [3.28, 8.04, 29.14], [0.3, 11.37, 27.69], [1.07, 8.75, 27.63], [3.34, 10.12, 27.34], [5.62, 9.53, 26.43], [2.73, 14.64, 36.68], [3.61, 12.07, 36.38], [5.85, 13.48, 36.29], [1.34, 12.87, 35.05], [3.65, 12.24, 33.71], [6.06, 13.61, 33.49], [1.64, 14.99, 33.3], [3.92, 14.38, 32.02], [6.19, 13.75, 30.69], [1.82, 15.13, 30.56], [2.58, 12.56, 30.37], [4.82, 11.89, 29.05], [2.07, 15.26, 27.81], [2.62, 12.67, 27.68], [5.13, 14.01, 27.42], [0.59, 13.51, 26.14], [4.87, 2.83, 36.68], [5.75, 0.26, 36.38], [1.18, 1.66, 36.29], [3.47, 1.06, 35.05], [5.79, 0.42, 33.71], [1.39, 1.8, 33.49], [3.77, 3.18, 33.3], [6.05, 2.56, 32.02], [1.53, 1.94, 30.7], [3.94, 3.29, 30.49], [4.8, 0.75, 30.27], [0.31, 0.13, 29.02], [4.17, 3.41, 27.74], [5.04, 0.85, 27.44], [0.49, 2.26, 27.2], [2.81, 1.71, 26.3]], "largest_force_eV_per_A": 0.067}, "notes_on_the_results": {"warnings": ["LaNbO₄'s bare levels, and so the dipole, are those of its partly filled plane, and may be far from a real surface's. So may the line-up, where the crystals hardly bond."]}, "run_times": ["structure search with the learned potential PET-MAD and D3 (208 atoms): 483 s on 16 vCPUs (AMD EPYC).", "r²SCAN+rVV10 potentials and edges of a bulk crystal in our DFT code (12 atoms): 7 s on 16 vCPUs (AMD EPYC).", "HSE06 band edges of a bulk crystal in our DFT code (12 atoms): 18 s on 16 vCPUs (Intel Xeon).", "r²SCAN+rVV10 relaxation of a slab in our DFT code, 5 runs (64 to 208 atoms): 121 to 3,526 s each on 16 vCPUs (AMD EPYC).", "r²SCAN+rVV10 single point of a slab in our DFT code, 2 runs (208 atoms): 275 to 318 s each on 60 vCPUs (Intel Xeon).", "r²SCAN+rVV10 single point of a slab in our DFT code, 3 runs (64 to 144 atoms): 71 to 202 s each on 16 vCPUs (AMD EPYC)."]}